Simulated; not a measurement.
{"property": "local vibrational modes of a defect", "host": "zinc-blende InP", "formula": "InP", "defect": "Mg on a site of In paired with an interstitial H", "symbol": "Mg_In–H_i", "charge": "0", "space_group_of_the_host": "F-43m", "series": ["Local modes of an interstitial H paired with another defect, in zinc-blende InP", "Local modes of Mg_In–H_i in zinc-blende InP, by charge", "Local modes of Mg_In–H_i(0) across hosts"], "method": "Every value is calculated by DFT, and not measured, in the plane-wave PAW program VASP 6.6.1, and is in the meta-GGA r²SCAN unless it's under another method's name. The cell has 64 sites, on the lattice of r²SCAN in our DFT code, with a shifted 2×2×2 k-mesh, a cutoff of 500 eV and the PAW files H_GW, In_d, Mg and P_GW. Each run began with a rough one in PBEsol. The form and spin that it starts from were the lowest at this charge in HSE06, in a search of many sites, shapes and spins in our DFT code, on an earlier build, in which this charge is stable for some Fermi levels. That leaves out states whose carrier spreads into the host's bands. Such a search misses a lower form in about 4% of cases. r²SCAN relaxed that start, and moved each light atom (H#1 and Mg#2) by ±0.02 Å along three axes. The other force constants began as the perfect supercell's in r²SCAN, with guessed springs for new bonds. Those that a local mode needs were then calculated, by further moves along it, until at least 95% of it lay along calculated moves. That analysis is by our own code. To compare methods, r²SCAN, the screened hybrid HSE06 and the GGAs PBEsol and RPBE were each set to relax the defect in a cell of 64 sites with one k-point, and to move it there along the highest of those modes, up to three (only the highest of a degenerate set), allowing for a small change in their shape. All keep that one lattice. Each method's own would change its values. A stretch's anharmonic levels solve Schrödinger's equation on r²SCAN's curve along that mode alone. That leaves out its coupling to bends, rotation and the neighbours' own motion, which matters most for H between two atoms or in a strong hydrogen bond. There is no dispersion term, spin–orbit coupling, temperature or zero-point expansion of the lattice.", "lab_check": "For modes of H, r²SCAN passed a check against 43 measured lines, mostly stretches, in Si, Ge, III–V and II–VI compounds and oxides. Taking the anharmonic fundamental where one is given, it was 3.3% off on average and 12% at worst, and its changes between defects in one host were 15% off, with the right sign in all 61 that were over 3%. Ten of those stretches have only a harmonic value, which was 5% too high on average. With the same anharmonic shifts, HSE06 was about 4% off (mostly too high), PBEsol 6% (mostly too low) and RPBE 3%. For modes of heavier atoms, r²SCAN passed a check against 45 measured lines in semiconductors, with none in an oxide. It found no mode for one. Its harmonic values of the rest were 2.0% off on average and 9% at worst, and its changes between defects in one host were 8% off, with the right sign in 269 of the 270 that were over 3%. HSE06 was about 2% off, and PBEsol and RPBE 3 to 4% too low. Over both H and heavier atoms, 45 isotope shifts were 4.6% off. Most of the measured lines were read in abstracts, reviews and tables, and no mode in a gap of the host's bands was among them.", "known_error": "No larger cell was tried in this host. In silicon, a cell of this size with this k-mesh mostly gave wavenumbers up to 3% lower than one of 216 sites, and another structure for H beside Pt or Ag. Harder PAW files at 950 eV changed 115 defects' modes by 0.5% on average and 7% at most. Moving every atom changed three defects' by at most 0.2%. A mode near a band's edge can count as local in one cell and not in another, and one can be missed if it's weakly localised, above all in a gap, or if it lies mostly on a displaced neighbour. Under 1,000 cm⁻¹ HSE06's values, which come from its forces, are now and then rough. ", "definitions": "A local mode here lies outside the perfect crystal's phonon bands (over 1% above their top, or in a gap and 2.5% clear of them), and has at least 30% of its kinetic energy on the light atoms and their neighbours. The defect's other atoms may have modes of their own, which are given apart, and only where they were calculated and lie over 2% above the bands. The point group is that of the atoms within about 3 Å of the defect, to 0.05 Å. Modes that it makes degenerate are given as one, at their mean, since the cell's shape and its k-points can split them, and can lower the point group too. Wavenumbers are harmonic unless they're called anharmonic, and are for each element's commonest isotope. Whether a mode shows in infrared absorption or Raman scattering isn't calculated. A light atom's force constants and own wavenumbers are with every other atom held, along its three principal axes, and aren't lines of a spectrum. Its quartiles are those of the wavenumbers among which its kinetic energy along that axis is shared once all atoms move. Inside the host's bands these are rough, since they rest mostly on the perfect crystal's force constants, and are no sharp lines. A small v is a vacancy.", "notes": ["In the run with a net spin of 2 μB the energy stopped changing before the density was self-consistent, so that energy is rough.", "A light atom's bond is 0.6% off that of the search, whose cell had 216 sites, so this cell may be too small for it."], "structure_in_r²SCAN": {"shape": "One H lies between the sites, with 1 P at 1.41 Å. One Mg lies 0.56 Å from a 4-fold site of In, with 1 H at 2.05 Å and 3 P at 2.46 Å. Those two atoms are 2.05 Å apart.", "point_group": "C3v", "atoms_Å": {"H#1": "0.000 0.000 0.000", "Mg#2": "1.203 1.172 -1.170", "P#3": "-0.797 -0.822 0.824", "P#4": "2.369 2.341 0.651", "P#5": "2.369 -0.649 -2.340", "P#6": "-0.619 2.340 -2.338", "In#7": "3.839 0.817 -3.811", "In#8": "0.896 -2.090 -3.814", "In#9": "3.845 -2.090 -0.868", "In#10": "-2.062 0.869 -3.814", "In#11": "3.844 0.869 2.092", "P#12": "-0.594 5.286 0.623", "In#13": "0.942 -2.167 2.169", "In#14": "3.839 3.812 -0.815"}, "largest_force_left_eV/Å": 0.006}, "electrons_in_r²SCAN": {"net_spin_μB": 0, "least_gap_within_one_spin_at_the_k_point_eV": 2.05, "energies_of_other_net_spins_above_it_unrelaxed_with_64_sites_and_one_k_point_eV": {"2 μB": 2.04}}, "top_of_the_host's_phonon_bands_in_r²SCAN": "341 cm⁻¹, from the force constants of a perfect cell of 216 sites. Those lack the long-range field of the longest longitudinal optical waves, which may lie higher, or in a gap. Without that field a gap among the optical bands can also close, and a mode in it then isn't listed.", "local_modes": [{"r²SCAN_wavenumber_cm⁻¹": 2471, "degeneracy": 1, "lies": "624% above the host's phonon bands", "motion": "It mainly stretches P#3–H#1.", "shares_of_its_kinetic_energy": {"H#1": 0.97, "P#3": 0.03}, "moves_for_a_longest_of_1": {"H#1": "0.57 0.58 -0.58"}, "changes_of_bonds_with_those_moves": {"H#1–P#3": 1.03, "H#1–Mg#2": -1.0}, "direction_of_H#1's_move": "1° from a ⟨111⟩ direction", "isotopes_in_r²SCAN": [{"change": "D in place of H at H#1", "wavenumber_cm⁻¹": 1771, "shift_cm⁻¹": -700.1, "ratio_of_H's_to_D's": 1.395}], "anharmonic_in_r²SCAN": {"fundamental_cm⁻¹": 2425, "change_from_the_harmonic_%": -1.9, "first_overtone_cm⁻¹": 4813, "fundamental_with_D_cm⁻¹": 1746, "ratio_of_H's_to_D's": 1.389, "change_in_P#3–H#1_in_Å_and_energy_in_eV": ["-0.301 1.644", "-0.150 0.316", "0.000 0.000", "0.150 0.201", "0.301 0.678", "0.451 1.349"], "notes": ["Of the terms that are left out, the neighbours' giving way to its mean pull would by itself lower it by roughly 2%."]}, "by_method_with_64_sites_and_one_k_point_cm⁻¹": {"r²SCAN": 2479, "HSE06": 2499, "PBEsol": 2366, "RPBE": 2435}, "methods'_range_as_%_of_their_mean": 5.4}, {"r²SCAN_wavenumber_cm⁻¹": 420, "degeneracy": 2, "split_in_this_cell_into_cm⁻¹": [421, 419], "lies": "23% above the host's phonon bands", "motion": "It's shared by H#1 and Mg#2.", "shares_of_its_kinetic_energy": {"Mg#2": 0.35, "H#1": 0.26, "P#6": 0.09, "P#5": 0.09, "P#4": 0.08, "P#3": 0.08}, "isotopes_in_r²SCAN": [{"change": "D in place of H at H#1", "wavenumber_cm⁻¹": 409, "shift_cm⁻¹": -10.7, "ratio_of_H's_to_D's": 1.026}, {"change": "²⁶Mg in place of ²⁴Mg at Mg#2", "wavenumber_cm⁻¹": 415, "shift_cm⁻¹": -5.3}], "by_method_with_64_sites_and_one_k_point_cm⁻¹": {"r²SCAN": 426, "HSE06": 430, "PBEsol": 418, "RPBE": 431}, "methods'_range_as_%_of_their_mean": 3.0}, {"r²SCAN_wavenumber_cm⁻¹": 387, "degeneracy": 2, "split_in_this_cell_into_cm⁻¹": [389, 386], "lies": "13% above the host's phonon bands", "shares_of_its_kinetic_energy": {"H#1": 0.35, "P#3": 0.22, "Mg#2": 0.14, "P#4": 0.07, "P#5": 0.07, "P#6": 0.07}, "isotopes_in_r²SCAN": [{"change": "D in place of H at H#1", "no_value": "It then mixes with other modes, or no longer counts as local."}, {"change": "²⁶Mg in place of ²⁴Mg at Mg#2", "wavenumber_cm⁻¹": 385, "shift_cm⁻¹": -2.4}], "by_method_with_64_sites_and_one_k_point_cm⁻¹": {"r²SCAN": 393, "HSE06": 397, "PBEsol": 390, "RPBE": 384}, "methods'_range_as_%_of_their_mean": 3.3}, {"r²SCAN_wavenumber_cm⁻¹": 346, "degeneracy": 1, "lies": "1% above the host's phonon bands, but so near them that the longest longitudinal optical waves, which the cell lacks, may reach it", "motion": "It's mostly a motion of other atoms, with under a tenth of its kinetic energy on H#1 and Mg#2.", "shares_of_its_kinetic_energy": {"P#4": 0.13, "P#5": 0.13, "P#6": 0.13, "P#12": 0.07}, "moves_for_a_longest_of_1": {"H#1": "0.00 0.03 -0.05", "Mg#2": "-0.09 -0.05 0.11", "P#3": "0.04 0.04 -0.01", "P#4": "0.15 0.02 0.99", "P#5": "0.07 -0.98 -0.13", "P#6": "-0.97 0.05 -0.18", "In#8": "0.09 0.06 0.07", "In#9": "-0.06 0.06 -0.08", "In#10": "0.07 0.09 0.07", "In#11": "-0.08 0.09 -0.07", "P#12": "-0.29 0.59 0.30"}, "changes_of_bonds_with_those_moves": {"H#1–Mg#2": -0.19, "Mg#2–P#4": 0.8, "Mg#2–P#5": 0.87, "Mg#2–P#6": 0.83}}, {"r²SCAN_wavenumber_cm⁻¹": 283, "degeneracy": 1, "lies": "in the gap between the host's phonon bands, from 179 to 295 cm⁻¹", "motion": "It's mostly a motion of other atoms, with under a tenth of its kinetic energy on H#1 and Mg#2.", "shares_of_its_kinetic_energy": {"P#5": 0.27, "P#4": 0.24, "P#6": 0.23, "In#7": 0.03, "In#14": 0.03}, "moves_for_a_longest_of_1": {"H#1": "0.18 -0.48 -0.33", "Mg#2": "-0.16 -0.14 0.16", "P#3": "0.02 -0.08 -0.04", "P#4": "0.66 0.67 -0.05", "P#5": "0.69 0.05 -0.72", "P#6": "0.02 0.64 -0.67", "In#7": "-0.10 -0.09 0.11", "P#12": "0.02 -0.06 -0.02", "In#14": "-0.10 -0.10 0.09"}, "changes_of_bonds_with_those_moves": {"H#1–Mg#2": -0.28, "Mg#2–P#4": 0.62, "Mg#2–P#5": 0.68, "Mg#2–P#6": 0.63}}, {"r²SCAN_wavenumber_cm⁻¹": 272, "degeneracy": 2, "split_in_this_cell_into_cm⁻¹": [276, 268], "lies": "in the gap between the host's phonon bands, from 179 to 295 cm⁻¹", "shares_of_its_kinetic_energy": {"P#3": 0.4, "H#1": 0.27, "In#13": 0.04, "P#4": 0.03, "P#6": 0.02}, "isotopes_in_r²SCAN": [{"change": "D in place of H at H#1", "no_value": "It then mixes with other modes, or no longer counts as local."}]}, {"r²SCAN_wavenumber_cm⁻¹": 232, "degeneracy": 1, "lies": "in the gap between the host's phonon bands, from 179 to 295 cm⁻¹", "shares_of_its_kinetic_energy": {"P#3": 0.71, "Mg#2": 0.15, "In#13": 0.04, "H#1": 0.02}, "moves_for_a_longest_of_1": {"H#1": "-0.12 -0.68 0.73", "Mg#2": "0.33 0.27 -0.29", "P#3": "-0.53 -0.60 0.60", "P#5": "0.03 -0.03 -0.03", "In#13": "-0.01 0.09 -0.08"}, "changes_of_bonds_with_those_moves": {"H#1–P#3": 0.11, "H#1–Mg#2": 1.39}, "isotopes_in_r²SCAN": [{"change": "D in place of H at H#1", "no_value": "It then mixes with other modes, or no longer counts as local."}, {"change": "²⁶Mg in place of ²⁴Mg at Mg#2", "wavenumber_cm⁻¹": 231, "shift_cm⁻¹": -1.2}]}, {"r²SCAN_wavenumber_cm⁻¹": 195, "degeneracy": 2, "split_in_this_cell_into_cm⁻¹": [196, 195], "lies": "in the gap between the host's phonon bands, from 179 to 295 cm⁻¹", "shares_of_its_kinetic_energy": {"Mg#2": 0.21, "P#4": 0.07, "P#5": 0.06, "P#6": 0.06, "In#10": 0.06, "In#8": 0.06, "In#9": 0.06, "In#11": 0.05, "In#7": 0.04, "In#14": 0.04, "H#1": 0.02}, "isotopes_in_r²SCAN": [{"change": "D in place of H at H#1", "wavenumber_cm⁻¹": 192, "shift_cm⁻¹": -3.5, "ratio_of_H's_to_D's": 1.018}, {"change": "²⁶Mg in place of ²⁴Mg at Mg#2", "wavenumber_cm⁻¹": 194, "shift_cm⁻¹": -1.6}]}], "light_atoms_in_r²SCAN": [{"atom": "H#1", "neighbours_Å": {"P#3": 1.411, "Mg#2": 2.047}, "angle_between_them_°": 178, "principal_axes": [{"axis": "-0.57 -0.58 0.58", "force_constant_eV/Å²": 22.0, "own_wavenumber_cm⁻¹": 2438, "quartiles_cm⁻¹": [2470, 2470, 2470]}, {"axis": "0.18 0.60 0.78", "force_constant_eV/Å²": 0.47, "own_wavenumber_cm⁻¹": 356, "quartiles_cm⁻¹": [280, 390, 420]}, {"axis": "-0.80 0.55 -0.23", "force_constant_eV/Å²": 0.45, "own_wavenumber_cm⁻¹": 349, "quartiles_cm⁻¹": [270, 390, 390]}], "harmonic_zero_point_energy_saved_by_D_meV": 56}, {"atom": "Mg#2", "neighbours_Å": {"H#1": 2.047, "P#4": 2.458, "P#5": 2.458, "P#6": 2.459}, "principal_axes": [{"axis": "0.07 0.67 0.74", "force_constant_eV/Å²": 8.84, "own_wavenumber_cm⁻¹": 317, "quartiles_cm⁻¹": [190, 330, 420]}, {"axis": "0.82 -0.46 0.35", "force_constant_eV/Å²": 8.79, "own_wavenumber_cm⁻¹": 316, "quartiles_cm⁻¹": [190, 330, 420]}, {"axis": "0.57 0.58 -0.58", "force_constant_eV/Å²": 2.61, "own_wavenumber_cm⁻¹": 172, "quartiles_cm⁻¹": [140, 170, 180]}]}], "bonds_by_method_with_64_sites_and_one_k_point_Å": {"H#1–P#3": {"r²SCAN": 1.41, "HSE06": 1.409, "PBEsol": 1.429, "RPBE": 1.418}, "Mg#2–H#1": {"r²SCAN": 2.05, "HSE06": 2.072, "PBEsol": 2.086, "RPBE": 2.047}}, "host_crystal": {"primitive_cell_Å": ["2.9534 -2.9534 0.0000", "-2.9534 0.0000 -2.9533", "2.9534 2.9534 0.0000"], "supercell_matrices": {"64 sites": [[-2, -4, -2], [-2, 0, 2], [-2, 0, -2]]}}, "run_times": ["r²SCAN relaxation, force constants and local modes, in VASP, in the small cell, on a 2×2×2 k-mesh (65 atoms): 12,095 s on 32 vCPUs (AMD EPYC).", "r²SCAN relaxation and displacements, in VASP, in the small cell (65 atoms): 1,103 s on 16 vCPUs (Intel Xeon).", "HSE06 relaxation and displacements, in VASP, in the small cell (65 atoms): 2,141 s on 32 vCPUs (AMD EPYC).", "PBEsol relaxation and displacements, in VASP, in the small cell (65 atoms): 506 s on 16 vCPUs (Intel Xeon).", "RPBE relaxation and displacements, in VASP, in the small cell (65 atoms): 481 s on 16 vCPUs (AMD EPYC).", "r²SCAN single point at another spin, in VASP, in the small cell (65 atoms): 428 s on 16 vCPUs (Intel Xeon)."]}